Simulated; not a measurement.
{"property": "ideal shear strength", "host": "GeTe", "host_structure": "polar rhombohedral", "load": "shear on (0 1 -1 -1) along [1 0 -1 1]", "series": ["Ideal strengths of polar rhombohedral GeTe", "The ideal strength of polar rhombohedral crystals in shear on (0 1 -1 -1) along [1 0 -1 1]"], "definition": "The crystal's (0 1 -1 -1) planes, whose normal is z, are sheared evenly towards [1 0 -1 1], which is x, with its atoms and the other five stresses relaxed. The ideal strength is the first peak of the true stress against the engineering strain, along a path that keeps the cell's periodicity and the symmetry that the load leaves. It is an upper bound for a crystal with no defects, and real ones usually fail far below it.", "method": "r²SCAN, PBEsol and RPBE each relaxed the crystal and followed its own path, in VASP 6.6.1 (a patched build), in a cell of 2 atoms with 5,832 k-points and Gaussian smearing of 0.1 eV. All values are from plane waves to 600 eV and the PAW datasets Ge_d_GW and Te (but Te_GW in HSE06). Stresses were corrected for the basis's Pulay stress. An optimiser of ours relaxed whatever the load's symmetry leaves free, until what was left should change the stress by about 1% or 0.02 GPa, though a point, even the peak, can be some 6% high where the crystal is about to give way. The highest point was then nudged, within that symmetry, and relaxed again more tightly. A fall of under 2% or 0.03 GPa isn't counted as a peak. The peak is the highest calculated point, so its strain can be off by half a step, and its stress can be about 2% low. HSE06 is a single point at r²SCAN's peak, on 125 k-points. Its stress is the slope of its energy along that path, with r²SCAN's change to the finer mesh added, so it only estimates its own peak. The runs had no spin. r²SCAN's path was tested near its highest stress, and further back if it was unstable there. The test took the phonons by finite displacements (Phonopy), at the 16 wavevectors of a supercell of 32 atoms with 36 k-points, and long waves in every direction from the elastic constants under that stress. It misses instabilities at other wavevectors, and any that has healed by that strain. Wavevectors are in the conventional cell's reciprocal vectors. Gaps are those on the k-mesh. There is no spin–orbit coupling, zero-point motion or temperature.", "known_errors": "On the cases calculated so far, the main method missed its check against published measurements, most of them taken from abstracts or at second hand: a crystal's lowest limit in shear differed from the stress at an indenter's first pop-in by 38% (1.9 GPa) at the median of 22 crystals, and was the higher in 12, and the order was right in 83% of the pairs whose measurements differ by over 30%. In a sample of cases, a finer k-mesh with less smearing moved most peaks by under 1%, but several metals' by up to 7%. Where a curve pauses, the mesh can also decide whether that pause counts as the first peak, and so change the value severalfold. Single points in a second code, our DFT code, on the same structures gave most peak stresses within 2%, and all over 1 GPa within 6%. Where PBEsol's peak was estimated in the same way as HSE06's, as a test, it missed that functional's own by 1% at the median, but by over 10% in a few cases.", "doubts": ["Some of these results are doubtful; see the notes after them."], "peak_stress_GPa": {"r2SCAN": 0.95, "PBEsol": 0.35, "RPBE": 0.72, "HSE06": 1.04}, "agreement": "The methods span 0.69 GPa, or 90% of their mean size.", "strain_at_the_peak_percent": {"r2SCAN": 3.9, "PBEsol": 1.4, "RPBE": 4.8}, "how_the_path_ends": {"r2SCAN": "The stress falls steeply or the crystal gives way between the peak and a strain of 4.4%.", "PBEsol": "The stress falls steeply or the crystal gives way between the peak and a strain of 1.92%.", "RPBE": "The stress falls steeply or the crystal gives way between the peak and a strain of 5.2%."}, "earlier_instability": "In r²SCAN no tested phonon or long wave is clearly unstable at a strain of 3.9%, where the stress is 100% of its highest.", "peak_stress_over_modulus_under_this_load_r2SCAN": 0.04, "unstrained_crystal": {"space_group": "R3m (160)", "conventional_cell_to_which_the_indices_refer": {"r2SCAN": {"a_ang": 4.19, "c_ang": 11.051, "gamma": 120.0}, "PBEsol": {"a_ang": 4.164, "c_ang": 10.444, "gamma": 120.0}, "RPBE": {"a_ang": 4.261, "c_ang": 11.35, "gamma": 120.0}}, "modulus_under_this_load_from_the_elastic_constants_r2SCAN_GPa": 23.7, "the_same_from_a_parabola_through_the_path's_first_three_points_r2SCAN_GPa": 22.6, "structure_r2SCAN": {"cell_ang": [[4.407, 0.0, 0.0], [2.415, -3.686, 0.0], [2.415, -1.305, -3.447]], "atoms_ang": ["Ge 2.143 -1.158 -0.800", "Te 7.094 -3.833 -2.648"]}}, "path_r2SCAN": {"columns": ["strain_percent", "stress_GPa", "energy_meV_per_atom", "volume_change_percent", "strain_along_z_percent", "the_Ge–Te_bond_that_stretches_most_ang", "gap_eV"], "rows": ["0.0 | 0.0 | 0.0 | 0.0 | 0.0 | 2.817 | 0.59", "1.4 | 0.33 | 0.4 | -0.5 | -0.3 | 2.829 | 0.56", "2.4 | 0.6 | 1.2 | -0.7 | -0.5 | 2.842 | 0.55", "3.0 | 0.72 | 1.9 | -0.7 | -0.5 | 2.849 | 0.54", "3.5 | 0.86 | 2.6 | -0.8 | -0.6 | 2.854 | 0.54", "3.9 | 0.95 | 3.3 | -0.8 | -0.6 | 2.868 | 0.54", "4.4 | 0.82 | 3.9 | -0.9 | -0.8 | 2.916 | 0.61"]}, "tests_of_stability_r2SCAN": {"columns": ["strain_percent", "lowest_phonon", "stiffness_of_the_softest_long_wave_GPa"], "rows": ["3.9 | 1.48 THz at q = (0.25, 0, 1) | 3.6"]}, "path_PBEsol_strain_percent_and_stress_GPa": "0.0 0.0; 0.7 0.24; 1.4 0.35; 1.92 -0.23", "path_RPBE_strain_percent_and_stress_GPa": "0.0 0.0; 1.4 0.23; 2.4 0.42; 3.0 0.51; 3.5 0.62; 4.4 0.67; 4.8 0.72; 5.2 0.63", "at_the_highest_stress_r2SCAN": {"space_group": "P1 (1)", "stresses_xx_yy_zz_yz_xz_xy_GPa_tension_positive": [0.0, 0.0, 0.01, 0.0, 0.95, -0.01], "bonds_in_the_cell_with_their_lengths_unstrained_and_here_ang": ["1 Ge–Te: 2.82 to 2.87", "1 Ge–Te: 3.30 to 3.35", "1 Ge–Te: 2.82 to 2.82", "1 Ge–Te: 2.82 to 2.80", "1 Ge–Te: 3.30 to 3.23", "1 Ge–Te: 3.30 to 3.20"], "structure": {"cell_ang": [[4.405, 0.0, 0.0], [2.327, -3.68, 0.0], [2.248, -1.28, -3.426]], "atoms_ang": ["Ge 2.079 -1.162 -0.830", "Te 6.901 -3.797 -2.596"]}}, "gaps_there_on_HSE06's_mesh_eV": {"HSE06": 1.01, "r2SCAN": 0.81}, "notes_on_the_results": {"doubts": ["The functionals peak at very different strains, so they may not fail in the same way."]}, "run_times": ["r²SCAN relaxation of the crystal, in VASP (2 atoms): 570 s on 16 vCPUs (AMD EPYC).", "r²SCAN relaxations along the path, in VASP, 8 runs (2 atoms): 1,347 to 6,542 s each on 16 vCPUs (AMD EPYC, Intel Xeon).", "HSE06 single point at the peak, in VASP (2 atoms): 369 s on 32 vCPUs (AMD EPYC).", "r²SCAN single point at the peak, in VASP (2 atoms): 21 s on 16 vCPUs (AMD EPYC).", "r²SCAN phonons and stiffness of the unstrained crystal, in VASP (32 atoms): 3,924 s on 32 vCPUs (AMD EPYC).", "r²SCAN phonons and stiffness of the strained crystal, in VASP (32 atoms): 9,327 s on 32 vCPUs (AMD EPYC).", "PBEsol relaxation of the crystal, in VASP (2 atoms): 159 s on 16 vCPUs (AMD EPYC).", "PBEsol relaxations along the path, in VASP, 5 runs (2 atoms): 640 to 2,575 s each on 16 vCPUs (AMD EPYC, Intel Xeon).", "RPBE relaxation of the crystal, in VASP (2 atoms): 196 s on 16 vCPUs (AMD EPYC).", "RPBE relaxations along the path, in VASP, 4 runs (2 atoms): 762 to 2,542 s each on 16 vCPUs (AMD EPYC, Intel Xeon)."]}